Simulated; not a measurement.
{"formula": "FrRhF6", "space_group": "R-3", "property": "altermagnetism and spin splitting", "method": {"name": "r²SCAN", "program": "dft", "known_error": "Its classing of a given order agreed with a second analysis for all 137 antiferromagnets in our tests, so it is as sure as the calculated order and structure."}, "notes": ["In the calculated order, spins are opposed in all of the Rh–Rh pairs at 5.30 Å and in none at 7.06 Å. The real crystal's pattern can be another.", "The values leave out spin–orbit coupling.", "The remaining notes are on the crystal's structure and ground state.", "Nearly all the compounds of Fr from which the hull is built are copies of like elements' compounds, so a missing competing phase is likelier than usual.", "The magnetic orders were compared without spin–orbit coupling, which is strong on Rh, and can change which is lowest.", "r²SCAN can choose the wrong magnetic order, or give one to a crystal that really has none."], "caution": "The crystal's structure or ground state is in some doubt; see the notes after the results.", "structure": {"cell": {"a": 7.91, "c": 8.081}, "sites": [["Fr", "3a", 0, 0, 0], ["Rh", "3b", 0, 0, 0.5], ["F", "18f", 0.0422, 0.2114, 0.6325]], "relaxed_in": "r²SCAN", "starting_structure": "a guess, made by putting other elements into another crystal's structure, with its cell estimated from like compounds, by learned potentials and a fit to DFT's volumes"}, "values": {"is_altermagnet": false, "largest_spin_moment_within_a_sphere_μB": 1.02}, "ground_state": {"method": "r²SCAN", "program": "dft", "energy_above_hull_meV_per_atom": 0, "magnetic_order": "antiferromagnetic"}, "notes_on_the_results": {"notes": ["It isn't an altermagnet, since a translation takes one spin's atoms to the other's, which makes the two spins' bands the same at every k-point. None of the orders that were searched is one.", "The remaining notes are on the crystal's structure and ground state.", "Without a U, the gap in r²SCAN of a compound with moments on an open d shell can be several times too narrow."]}}